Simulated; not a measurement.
{"material": "R-3m MgCN₂(01-12) on I4₁/a CaWO₄(001)", "family": "junctions of semiconductors and insulators", "design": {"substrate": "CaWO4", "film": "MgCN2", "fit": 1}, "method": "One abrupt interface between two stoichiometric slabs in vacuum, at 0 K, with the film strained to the substrate. Indices are on the axes of each space group's standard setting. Each crystal was relaxed beforehand in r²SCAN+rVV10 in VASP. The learned potential PET-MAD ranked its faces and endings, and with D3 chose the arrangement, and but for magnetic metals and some other magnets set the film's thinning and inner displacements and each slab's far face, which DFT holds as they are. r²SCAN+rVV10 in our DFT code (PAW, 480 eV, dipole correction) relaxed up to 6 Å on each side of the interface, and the same atoms of each slab alone, for up to three pairs of endings. The values are those of the pair with the highest work of separation less the cost of its two cuts, which is the potential's less what the bare slabs gain in DFT. Band edges are those of the unstrained bulk crystals in HSE06, plus any spin–orbit shift from r²SCAN in VASP, lined up by the atoms' potentials in each slab's middle, and followed to the interface along any field there.", "check_against_measurements": {"summary": "The valence offsets were compared with published measurements on 103 pairs, whatever face was measured, and the conduction offsets on 40, many of them derived from measured gaps. They were 0.91 and 0.93 eV off (root mean square). Half of the valence offsets were within 0.38 eV, but 19 missed by over 1 eV, and the worst by 3.9 eV. Sorted afterwards, those with a face that is said to be made neutral by a partly filled plane, or with a warning of a field, did no better than predicting no change, and those with a gap of over 6 eV were about 1.2 eV off. The work and the dipole are unchecked. About a fifth of the library was added after this comparison: most of its magnets, ordered alloys and semimetals, every crystal of over 24 atoms, and those with Pr, Nd or a noble gas.", "properties": {"valence offset": {"bar": "missed, with a mean error in a change of 0.92 eV, against a bar of 0.35 and 1.76 for predicting no change", "least_change_taken_as_resolved": "0.95 eV"}, "conduction offset": {"bar": "missed, with a mean error in a change of 0.70 eV, against a bar of 0.35 and 1.42 for predicting no change", "least_change_taken_as_resolved": "0.95 eV"}}}, "known_limit": "Our DFT code often warns that a k-mesh, which is shifted off Γ, lacks the crystal's symmetry. For 107 bulk crystals with that warning, the HSE06 gaps were within 0.1 eV of VASP's. Its effect on the slabs is untested.", "warnings": ["Nothing tests how far the two crystals would react in time, or whether this interface could be grown. Other faces, endings or oxygen contents can give very different values."], "substrate": {"formula": "CaWO4", "space_group": "I4_1/a", "lattice_lengths_A": [5.222, 5.222, 11.258], "face": "(001)", "cells_in_the_ending": 1, "outer_planes_before_relaxing": "O₂, CaW at 1.0 Å, O₂ at 2.0 Å, O₂ at 2.8 Å", "on_the_relaxed_bare_face": "each element's outermost atom lies at a depth of 0.0 Å for O, 1.0 Å for W and 1.0 Å for Ca", "hse06_gap_eV": 5.58, "r2scan_rvv10_gap_without_spin_orbit_coupling_eV": 4.54, "spin_orbit_coupling_included": true, "bare_ionisation_energy_eV": 8.59, "bare_electron_affinity_eV": 3.01}, "film": {"formula": "MgCN2", "space_group": "R-3m", "lattice_lengths_A": [3.243, 3.243, 14.116], "face": "(01-12)", "cells_in_the_ending": 1, "outer_planes_before_relaxing": "N, MgC at 0.5 Å, N at 0.9 Å, N at 2.6 Å", "on_the_relaxed_bare_face": "each element's outermost atom lies at a depth of 0.0 Å for N, 0.3 Å for C and 0.4 Å for Mg", "note": "The lattice lengths are the unstrained crystal's, and the bare levels the strained film's.", "hse06_gap_eV": 5.03, "r2scan_rvv10_gap_without_spin_orbit_coupling_eV": 4.21, "spin_orbit_coupling_included": false, "bare_ionisation_energy_eV": 6.14, "bare_electron_affinity_eV": 1.11}, "fit": "5 cells of MgCN₂(01-12) on 3 of CaWO₄(001), with [01-1-1] along [100], in 81.8 Å² and 266 atoms; the film is strained by +3.1% and −3.4% in the plane and −0.3% along its normal", "values": {"valence_offset_eV": 2.54, "conduction_offset_eV": 1.99, "work_of_separation_J_per_m2": 0.53, "shortest_distance_across_A": 2.12, "interface_dipole_eV": 0.09, "alignment": "staggered (type II), with the lower conduction edge in CaWO₄ and the higher valence edge in MgCN₂"}, "standard_errors": {}, "definitions": {"valence_offset_eV": "The film's valence edge less the substrate's.", "conduction_offset_eV": "The film's conduction edge less the substrate's.", "work_of_separation_J_per_m2": "The energy to part the interface into two relaxed slabs, with the film still strained.", "shortest_distance_across_A": "The shortest distance between an atom of the substrate and one of the film.", "interface_dipole_eV": "How far joining raises the film's levels against the substrate's, from where a common vacuum level puts them."}, "search": ["the learned potential PET-MAD, with D3's dispersion, relaxed 32 placings, and has a work of separation of 0.54 J/m² for this one", "CaWO₄ ends, before relaxing and in one cell of its face, in O₂, CaW at 1.0 Å, O₂ at 2.0 Å, O₂ at 2.8 Å", "MgCN₂ ends, before relaxing and in one cell of its face, in N, MgC at 0.5 Å, N at 0.9 Å, N at 2.6 Å"], "other_endings": [], "bonding": "shortest distance across 2.12 Å (Mg–O, the film's atom first); contacts within 1.17 times their covalent radii and 0.7 Å of both atoms' shortest: Mg–O 3.7 per nm² at 2.12–2.36 Å, N–Ca 3.7 per nm² at 2.58–2.80 Å", "structure": {"cell_A": [[5.222, 0.0, 0.0], [0.0, 15.665, 0.0], [0.0, 0.0, 50.4]], "symbols": "O O Ca W O O O O Ca W O O O O Ca W O O O O Ca W O O O O Ca W O O O O Ca W O O O O Ca W O O O O Ca W O O O O Ca W O O O O Ca W O O O O Ca W O O O O Ca W O O O O Ca W O O O O Ca W O O O O Ca W O O O O Ca W O O O O Ca W O O O O Ca W O O O O Ca W O O O O Ca W O O O O Ca W O O N Mg C N N Mg C N N Mg C N N Mg C N N Mg C N N Mg C N N Mg C N N Mg C N N Mg C N N Mg C N N Mg C N N Mg C N N Mg C N N Mg C N N Mg C N N Mg C N N Mg C N N Mg C N N Mg C N N Mg C N N Mg C N N Mg C N N Mg C N N Mg C N N Mg C N N Mg C N N Mg C N N Mg C N N Mg C N N Mg C N N Mg C N N Mg C N N Mg C N N Mg C N N Mg C N", "substrate_atoms": 126, "positions_from_the_learned_potential_A": [[0.89, 4.07, 6.75], [4.33, 1.17, 6.75], [2.61, 2.61, 7.76], [5.22, 0.0, 7.73], [3.93, 4.31, 8.63], [1.29, 0.91, 8.63], [1.25, 3.47, 9.55], [3.97, 1.75, 9.55], [2.61, 0.0, 10.49], [5.22, 2.61, 10.49], [4.4, 3.86, 11.47], [0.82, 1.36, 11.47], [3.43, 1.35, 12.36], [1.79, 3.87, 12.36], [0.0, 0.0, 13.34], [2.61, 2.61, 13.34], [1.35, 1.79, 14.31], [3.87, 3.43, 14.31], [3.87, 0.82, 15.17], [1.35, 4.4, 15.17], [0.0, 2.61, 16.15], [2.61, 0.0, 16.15], [1.79, 1.26, 17.13], [3.43, 3.96, 17.13], [0.82, 3.96, 17.99], [4.4, 1.26, 17.99], [2.61, 2.61, 18.97], [0.0, 0.0, 18.97], [3.96, 4.4, 19.94], [1.26, 0.82, 19.94], [1.24, 3.45, 20.81], [3.97, 1.78, 20.78], [2.6, 15.62, 21.74], [5.22, 2.6, 21.75], [4.36, 3.78, 22.81], [0.9, 1.38, 22.7], [3.52, 1.23, 23.52], [1.77, 3.97, 23.6], [5.19, 0.04, 24.62], [2.61, 2.55, 24.36], [1.38, 1.77, 25.3], [3.72, 3.19, 25.58], [0.89, 9.29, 6.75], [4.33, 6.39, 6.75], [2.61, 7.83, 7.76], [5.22, 5.23, 7.73], [3.93, 9.54, 8.63], [1.29, 6.13, 8.63], [1.25, 8.69, 9.55], [3.97, 6.97, 9.55], [2.61, 5.22, 10.49], [5.22, 7.83, 10.49], [4.4, 9.08, 11.47], [0.82, 6.58, 11.47], [3.43, 6.57, 12.36], [1.79, 9.09, 12.36], [0.0, 5.22, 13.34], [2.61, 7.83, 13.34], [1.35, 7.01, 14.31], [3.87, 8.65, 14.31], [3.87, 6.04, 15.17], [1.35, 9.63, 15.17], [0.0, 7.83, 16.15], [2.61, 5.22, 16.15], [1.79, 6.48, 17.13], [3.43, 9.18, 17.13], [0.82, 9.18, 17.99], [4.4, 6.48, 17.99], [2.61, 7.83, 18.97], [0.0, 5.22, 18.97], [3.96, 9.63, 19.94], [1.26, 6.04, 19.94], [1.23, 8.66, 20.89], [4.0, 7.03, 20.88], [2.64, 5.24, 21.78], [0.01, 7.83, 21.89], [4.33, 9.06, 22.87], [0.95, 6.58, 22.77], [3.65, 6.5, 23.65], [1.67, 9.08, 23.69], [0.04, 5.06, 24.67], [2.61, 7.74, 24.49], [1.51, 6.75, 25.42], [3.61, 8.62, 25.67], [0.89, 14.51, 6.75], [4.33, 11.61, 6.75], [2.61, 13.05, 7.76], [5.22, 10.45, 7.73], [3.93, 14.76, 8.63], [1.29, 11.35, 8.63], [1.25, 13.92, 9.55], [3.97, 12.19, 9.55], [2.61, 10.44, 10.49], [5.22, 13.05, 10.49], [4.4, 14.3, 11.47], [0.82, 11.81, 11.47], [3.43, 11.79, 12.36], [1.79, 14.31, 12.36], [0.0, 10.44, 13.34], [2.61, 13.05, 13.34], [1.35, 12.24, 14.31], [3.87, 13.87, 14.31], [3.87, 11.26, 15.17], [1.35, 14.85, 15.17], [0.0, 13.05, 16.15], [2.61, 10.44, 16.15], [1.79, 11.7, 17.13], [3.43, 14.41, 17.13], [0.82, 14.41, 17.99], [4.4, 11.7, 17.99], [2.61, 13.05, 18.97], [0.0, 10.44, 18.97], [3.96, 14.85, 19.94], [1.26, 11.26, 19.94], [1.19, 13.86, 20.86], [3.98, 12.24, 20.92], [2.63, 10.43, 21.83], [0.0, 13.04, 21.9], [4.27, 14.26, 22.85], [0.9, 11.76, 22.78], [3.61, 11.82, 23.77], [1.6, 14.33, 23.56], [0.04, 10.44, 24.69], [2.63, 13.17, 24.5], [1.51, 12.26, 25.48], [3.55, 14.23, 25.61], [0.64, 7.1, 43.65], [2.01, 5.53, 43.29], [4.67, 7.1, 43.41], [3.47, 7.1, 43.11], [1.86, 5.53, 41.14], [3.31, 7.1, 40.83], [0.7, 8.67, 40.78], [4.75, 8.68, 40.41], [2.98, 7.06, 38.67], [4.47, 8.73, 38.21], [1.85, 7.16, 38.21], [0.73, 7.26, 37.74], [4.05, 5.49, 36.07], [0.32, 7.16, 35.61], [2.92, 5.59, 35.61], [1.8, 8.83, 35.14], [5.12, 7.06, 33.47], [1.39, 8.73, 33.01], [4.0, 7.16, 33.01], [2.87, 7.26, 32.54], [1.13, 5.63, 30.82], [2.56, 7.24, 30.41], [5.14, 8.81, 30.42], [3.99, 8.84, 30.02], [2.36, 7.21, 28.24], [3.76, 8.77, 27.77], [1.15, 7.23, 27.99], [5.19, 7.25, 27.77], [0.64, 3.97, 43.65], [2.01, 2.4, 43.29], [4.67, 3.97, 43.41], [3.47, 3.97, 43.11], [1.86, 2.4, 41.14], [3.31, 3.97, 40.83], [0.7, 5.54, 40.78], [4.75, 5.54, 40.41], [2.98, 3.92, 38.67], [4.47, 5.59, 38.21], [1.85, 4.02, 38.21], [0.73, 4.13, 37.74], [4.05, 2.36, 36.07], [0.32, 4.03, 35.61], [2.92, 2.46, 35.61], [1.8, 5.7, 35.14], [5.12, 3.92, 33.47], [1.39, 5.59, 33.01], [4.0, 4.02, 33.01], [2.87, 4.13, 32.54], [1.08, 2.51, 30.78], [2.56, 4.06, 30.38], [5.18, 5.64, 30.48], [4.0, 5.63, 30.15], [2.39, 4.12, 28.14], [3.83, 5.7, 28.06], [1.23, 4.21, 27.75], [0.07, 4.29, 27.37], [0.64, 0.84, 43.65], [2.01, 14.93, 43.29], [4.67, 0.83, 43.41], [3.47, 0.83, 43.11], [1.86, 14.93, 41.14], [3.31, 0.83, 40.83], [0.7, 2.4, 40.78], [4.75, 2.41, 40.41], [2.98, 0.79, 38.67], [4.47, 2.46, 38.21], [1.85, 0.89, 38.21], [0.73, 1.0, 37.74], [4.05, 14.89, 36.07], [0.32, 0.89, 35.61], [2.92, 14.99, 35.61], [1.8, 2.56, 35.14], [5.12, 0.79, 33.47], [1.39, 2.46, 33.01], [4.0, 0.89, 33.01], [2.87, 1.0, 32.54], [1.07, 15.04, 30.81], [2.53, 0.95, 30.32], [5.16, 2.51, 30.34], [4.02, 2.51, 29.91], [2.22, 0.93, 28.05], [3.81, 2.56, 27.66], [1.05, 0.88, 27.69], [5.1, 0.84, 27.32], [0.64, 13.37, 43.65], [2.01, 11.8, 43.29], [4.67, 13.37, 43.41], [3.47, 13.37, 43.11], [1.86, 11.8, 41.14], [3.31, 13.37, 40.83], [0.7, 14.93, 40.78], [4.75, 14.94, 40.41], [2.98, 13.32, 38.67], [4.47, 14.99, 38.21], [1.85, 13.42, 38.21], [0.73, 13.53, 37.74], [4.05, 11.75, 36.07], [0.32, 13.43, 35.61], [2.92, 11.86, 35.61], [1.8, 15.09, 35.14], [5.12, 13.32, 33.47], [1.39, 14.99, 33.01], [4.0, 13.42, 33.01], [2.87, 13.53, 32.54], [1.09, 11.9, 30.83], [2.54, 13.5, 30.41], [5.13, 15.06, 30.42], [3.98, 15.09, 30.03], [2.34, 13.43, 28.26], [3.72, 14.96, 27.8], [1.14, 13.43, 27.99], [5.18, 13.44, 27.76], [0.64, 10.24, 43.65], [2.01, 8.67, 43.29], [4.67, 10.23, 43.41], [3.47, 10.23, 43.11], [1.86, 8.66, 41.14], [3.31, 10.23, 40.83], [0.7, 11.8, 40.78], [4.75, 11.81, 40.41], [2.98, 10.19, 38.67], [4.47, 11.86, 38.21], [1.85, 10.29, 38.21], [0.73, 10.39, 37.74], [4.05, 8.62, 36.07], [0.32, 10.29, 35.61], [2.92, 8.72, 35.61], [1.8, 11.96, 35.14], [5.12, 10.19, 33.47], [1.39, 11.86, 33.01], [4.0, 10.29, 33.01], [2.87, 10.39, 32.54], [1.07, 8.77, 30.82], [2.51, 10.34, 30.39], [5.14, 11.89, 30.47], [3.98, 11.88, 30.11], [2.26, 10.36, 28.11], [3.78, 11.92, 28.01], [1.11, 10.39, 27.69], [5.17, 10.4, 27.28]], "relaxed_positions_A": [[0.89, 4.07, 6.75], [4.33, 1.17, 6.75], [2.61, 2.61, 7.76], [5.22, 0.0, 7.73], [3.93, 4.31, 8.63], [1.29, 0.91, 8.63], [1.25, 3.47, 9.55], [3.97, 1.75, 9.55], [2.61, 0.0, 10.49], [5.22, 2.61, 10.49], [4.4, 3.86, 11.47], [0.82, 1.36, 11.47], [3.43, 1.35, 12.36], [1.79, 3.87, 12.36], [0.0, 0.0, 13.34], [2.61, 2.61, 13.34], [1.35, 1.79, 14.31], [3.87, 3.43, 14.31], [3.87, 0.82, 15.17], [1.35, 4.4, 15.17], [0.0, 2.61, 16.15], [2.61, 0.0, 16.15], [1.79, 1.26, 17.13], [3.43, 3.96, 17.13], [0.82, 3.96, 17.99], [4.4, 1.26, 17.99], [2.61, 2.61, 18.97], [0.0, 0.0, 18.97], [3.96, 4.4, 19.94], [1.26, 0.82, 19.94], [1.22, 3.46, 20.79], [4.0, 1.78, 20.75], [2.61, 15.62, 21.73], [5.22, 2.59, 21.76], [4.34, 3.79, 22.79], [0.95, 1.39, 22.69], [3.6, 1.26, 23.43], [1.74, 3.95, 23.58], [5.2, 0.04, 24.6], [2.64, 2.54, 24.3], [1.48, 1.67, 25.26], [3.73, 3.2, 25.53], [0.89, 9.29, 6.75], [4.33, 6.39, 6.75], [2.61, 7.83, 7.76], [5.22, 5.23, 7.73], [3.93, 9.54, 8.63], [1.29, 6.13, 8.63], [1.25, 8.69, 9.55], [3.97, 6.97, 9.55], [2.61, 5.22, 10.49], [5.22, 7.83, 10.49], [4.4, 9.08, 11.47], [0.82, 6.58, 11.47], [3.43, 6.57, 12.36], [1.79, 9.09, 12.36], [0.0, 5.22, 13.34], [2.61, 7.83, 13.34], [1.35, 7.01, 14.31], [3.87, 8.65, 14.31], [3.87, 6.04, 15.17], [1.35, 9.63, 15.17], [0.0, 7.83, 16.15], [2.61, 5.22, 16.15], [1.79, 6.48, 17.13], [3.43, 9.18, 17.13], [0.82, 9.18, 17.99], [4.4, 6.48, 17.99], [2.61, 7.83, 18.97], [0.0, 5.22, 18.97], [3.96, 9.63, 19.94], [1.26, 6.04, 19.94], [1.21, 8.67, 20.86], [4.02, 7.02, 20.85], [2.64, 5.23, 21.77], [0.01, 7.83, 21.88], [4.31, 9.05, 22.85], [0.98, 6.59, 22.75], [3.69, 6.52, 23.59], [1.66, 9.07, 23.63], [0.04, 5.07, 24.66], [2.63, 7.75, 24.43], [1.56, 6.73, 25.37], [3.61, 8.63, 25.62], [0.89, 14.51, 6.75], [4.33, 11.61, 6.75], [2.61, 13.05, 7.76], [5.22, 10.45, 7.73], [3.93, 14.76, 8.63], [1.29, 11.35, 8.63], [1.25, 13.92, 9.55], [3.97, 12.19, 9.55], [2.61, 10.44, 10.49], [5.22, 13.05, 10.49], [4.4, 14.3, 11.47], [0.82, 11.81, 11.47], [3.43, 11.79, 12.36], [1.79, 14.31, 12.36], [0.0, 10.44, 13.34], [2.61, 13.05, 13.34], [1.35, 12.24, 14.31], [3.87, 13.87, 14.31], [3.87, 11.26, 15.17], [1.35, 14.85, 15.17], [0.0, 13.05, 16.15], [2.61, 10.44, 16.15], [1.79, 11.7, 17.13], [3.43, 14.41, 17.13], [0.82, 14.41, 17.99], [4.4, 11.7, 17.99], [2.61, 13.05, 18.97], [0.0, 10.44, 18.97], [3.96, 14.85, 19.94], [1.26, 11.26, 19.94], [1.18, 13.87, 20.82], [4.0, 12.23, 20.88], [2.63, 10.43, 21.82], [0.01, 13.04, 21.89], [4.26, 14.25, 22.84], [0.93, 11.77, 22.76], [3.64, 11.83, 23.71], [1.59, 14.32, 23.5], [0.04, 10.44, 24.67], [2.65, 13.18, 24.44], [1.55, 12.26, 25.44], [3.55, 14.24, 25.56], [0.59, 7.11, 43.63], [1.96, 5.54, 43.27], [4.63, 7.11, 43.39], [3.43, 7.11, 43.09], [1.81, 5.54, 41.12], [3.26, 7.11, 40.81], [0.65, 8.68, 40.76], [4.71, 8.68, 40.39], [2.94, 7.06, 38.65], [4.42, 8.73, 38.19], [1.81, 7.16, 38.19], [0.68, 7.27, 37.72], [4.01, 5.5, 36.05], [0.27, 7.17, 35.58], [2.88, 5.6, 35.58], [1.75, 8.83, 35.12], [5.08, 7.06, 33.45], [1.34, 8.73, 32.98], [3.95, 7.16, 32.98], [2.82, 7.27, 32.52], [1.12, 5.64, 30.78], [2.54, 7.25, 30.38], [5.12, 8.81, 30.38], [3.96, 8.85, 29.98], [2.37, 7.22, 28.19], [3.77, 8.78, 27.73], [1.16, 7.23, 27.93], [5.2, 7.25, 27.71], [0.59, 3.98, 43.63], [1.96, 2.41, 43.27], [4.63, 3.97, 43.39], [3.43, 3.97, 43.09], [1.81, 2.4, 41.12], [3.26, 3.97, 40.81], [0.65, 5.54, 40.76], [4.71, 5.55, 40.39], [2.94, 3.93, 38.65], [4.42, 5.6, 38.19], [1.81, 4.03, 38.19], [0.68, 4.14, 37.72], [4.01, 2.36, 36.05], [0.27, 4.03, 35.58], [2.88, 2.46, 35.58], [1.75, 5.7, 35.12], [5.08, 3.93, 33.45], [1.34, 5.6, 32.98], [3.95, 4.03, 32.98], [2.82, 4.14, 32.52], [1.07, 2.52, 30.74], [2.54, 4.07, 30.36], [5.16, 5.64, 30.46], [3.98, 5.64, 30.13], [2.4, 4.13, 28.1], [3.84, 5.7, 28.04], [1.23, 4.21, 27.72], [0.07, 4.27, 27.35], [0.59, 0.84, 43.63], [1.96, 14.94, 43.27], [4.63, 0.84, 43.39], [3.43, 0.84, 43.09], [1.81, 14.93, 41.12], [3.26, 0.84, 40.81], [0.65, 2.41, 40.76], [4.71, 2.42, 40.39], [2.94, 0.8, 38.65], [4.42, 2.47, 38.19], [1.81, 0.9, 38.19], [0.68, 1.0, 37.72], [4.01, 14.89, 36.05], [0.27, 0.9, 35.58], [2.88, 15.0, 35.58], [1.75, 2.57, 35.12], [5.08, 0.8, 33.45], [1.34, 2.47, 32.98], [3.95, 0.9, 32.98], [2.82, 1.0, 32.52], [1.05, 15.05, 30.77], [2.5, 0.96, 30.3], [5.14, 2.52, 30.31], [4.0, 2.52, 29.88], [2.21, 0.95, 28.03], [3.82, 2.57, 27.63], [1.04, 0.9, 27.66], [5.09, 0.85, 27.28], [0.59, 13.37, 43.63], [1.96, 11.8, 43.27], [4.63, 13.37, 43.39], [3.43, 13.37, 43.09], [1.81, 11.8, 41.12], [3.26, 13.37, 40.81], [0.65, 14.94, 40.76], [4.71, 14.95, 40.39], [2.94, 13.33, 38.65], [4.42, 15.0, 38.19], [1.81, 13.43, 38.19], [0.68, 13.53, 37.72], [4.01, 11.76, 36.05], [0.27, 13.43, 35.58], [2.88, 11.86, 35.58], [1.75, 15.1, 35.12], [5.08, 13.33, 33.45], [1.34, 15.0, 32.98], [3.95, 13.43, 32.98], [2.82, 13.53, 32.52], [1.07, 11.91, 30.79], [2.52, 13.5, 30.39], [5.11, 15.07, 30.39], [3.95, 15.09, 30.0], [2.35, 13.44, 28.21], [3.72, 14.98, 27.79], [1.14, 13.45, 27.94], [5.18, 13.45, 27.71], [0.59, 10.24, 43.63], [1.96, 8.67, 43.27], [4.63, 10.24, 43.39], [3.43, 10.24, 43.09], [1.81, 8.67, 41.12], [3.26, 10.24, 40.81], [0.65, 11.81, 40.76], [4.71, 11.82, 40.39], [2.94, 10.19, 38.65], [4.42, 11.87, 38.19], [1.81, 10.3, 38.19], [0.68, 10.4, 37.72], [4.01, 8.63, 36.05], [0.27, 10.3, 35.58], [2.88, 8.73, 35.58], [1.75, 11.97, 35.12], [5.08, 10.19, 33.45], [1.34, 11.87, 32.98], [3.95, 10.3, 32.98], [2.82, 10.4, 32.52], [1.06, 8.78, 30.78], [2.5, 10.34, 30.37], [5.12, 11.9, 30.43], [3.96, 11.89, 30.08], [2.27, 10.37, 28.06], [3.78, 11.93, 27.98], [1.11, 10.39, 27.65], [5.17, 10.41, 27.25]], "largest_force_eV_per_A": 0.07}, "run_times": ["structure search with the learned potential PET-MAD and D3 (266 atoms): 764 s on 16 vCPUs (AMD EPYC).", "r²SCAN+rVV10 potentials and edges of a bulk crystal in our DFT code, 2 runs (4 to 12 atoms): 4 to 8 s each on 16 vCPUs (AMD EPYC, Intel Xeon).", "HSE06 band edges of a bulk crystal in our DFT code, 2 runs (4 to 12 atoms): 6 to 14 s each on 16 vCPUs (AMD EPYC).", "r²SCAN+rVV10 relaxation of a slab in our DFT code, 3 runs (126 to 266 atoms): 201 to 2,011 s each on 16 vCPUs (Intel Xeon).", "r²SCAN+rVV10 single point of a slab in our DFT code, 3 runs (126 to 266 atoms): 58 to 562 s each on 16 vCPUs (Intel Xeon)."]}